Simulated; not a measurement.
{"property": "local vibrational modes of a defect", "host": "wurtzite AlN", "formula": "AlN", "defect": "B on a site of Al paired with a vacancy of Al", "symbol": "B_Al–v_Al", "charge": "-3", "space_group_of_the_host": "P6_3mc", "series": ["Local modes of B on a site of Al paired with another defect, in wurtzite AlN", "Local modes of B_Al–v_Al in wurtzite AlN, by charge", "Local modes of B_Al–v_Al(-3) across hosts"], "method": "Every value is calculated by DFT, and not measured, in the plane-wave PAW program VASP 6.6.1, and is in the meta-GGA r²SCAN unless it's under another method's name. The cell has 72 sites, on the lattice of r²SCAN in our DFT code, with one mean-value k-point, a cutoff of 500 eV and the PAW files Al, B_GW and N_GW_new. Its charge has a uniform background, and its forces no correction for that. Each run began with a rough one in PBEsol, from neutral atoms, whose mismatch in charge can set off a BRMIX warning there. The form and spin that it starts from were the lowest at this charge in HSE06, in a search of many sites, shapes and spins in our DFT code, on an earlier build, in which this charge is stable for some Fermi levels. That leaves out states whose carrier spreads into the host's bands. Such a search misses a lower form in about 4% of cases. r²SCAN relaxed that start, and moved the light atom (B#1) by ±0.02 Å along three axes. The other force constants began as the perfect supercell's in r²SCAN, with guessed springs for new bonds. Those that a local mode needs were then calculated, by further moves along it, until at least 95% of it lay along calculated moves. That analysis is by our own code. To compare methods, the screened hybrid HSE06 and the GGAs PBEsol and RPBE were each set to relax the defect in that cell, and to move it there along the highest of those modes, up to three (only the highest of a degenerate set), allowing for a small change in their shape. All keep that one lattice. Each method's own would change its values. There is no dispersion term, spin–orbit coupling, temperature or zero-point expansion of the lattice.", "lab_check": "For modes of heavier atoms, r²SCAN passed a check against 45 measured lines in semiconductors, with none in an oxide. It found no mode for one. Its harmonic values of the rest were 2.0% off on average and 9% at worst, and its changes between defects in one host were 8% off, with the right sign in 269 of the 270 that were over 3%. HSE06 was about 2% off, and PBEsol and RPBE 3 to 4% too low. Over both H and heavier atoms, 45 isotope shifts were 4.6% off. Most of the measured lines were read in abstracts, reviews and tables, and no mode in a gap of the host's bands was among them.", "known_error": "In 95 defects in oxides, nitrides and other crystals with wide gaps, a cell of about twice this size changed local modes by 0.5% on average and 2.6% at most, but for one that relaxed otherwise. A 2×2×2 k-mesh changed those of about 120 defects by 0.2% on average and 3% at most. Harder PAW files at 950 eV changed 115 defects' modes by 0.5% on average and 7% at most. Moving every atom changed three defects' by at most 0.2%. A mode near a band's edge can count as local in one cell and not in another, and one can be missed if it's weakly localised, above all in a gap, or if it lies mostly on a displaced neighbour. Under 1,000 cm⁻¹ HSE06's values, which come from its forces, are now and then rough. ", "definitions": "A local mode here lies outside the perfect crystal's phonon bands (over 1% above their top, or in a gap and 2.5% clear of them), and has at least 30% of its kinetic energy on the light atoms and their neighbours. The defect's other atoms may have modes of their own, which are given apart, and only where they were calculated and lie over 2% above the bands. The point group is that of the atoms within about 3 Å of the defect, to 0.05 Å. Modes that it makes degenerate are given as one, at their mean, since the cell's shape and its k-points can split them, and can lower the point group too. Wavenumbers are harmonic unless they're called anharmonic, and are for each element's commonest isotope. Whether a mode shows in infrared absorption or Raman scattering isn't calculated. A light atom's force constants and own wavenumbers are with every other atom held, along its three principal axes, and aren't lines of a spectrum. Its quartiles are those of the wavenumbers among which its kinetic energy along that axis is shared once all atoms move. Inside the host's bands these are rough, since they rest mostly on the perfect crystal's force constants, and are no sharp lines. A small v is a vacancy.", "notes": ["In the search r²SCAN preferred a somewhat different structure, so in r²SCAN this one may be metastable."], "structure_in_r²SCAN": {"shape": "One B lies on a 4-fold site of Al, with 4 N at 1.50 to 1.78 Å. A 4-fold site of Al is empty, 3.11 Å from the B.", "point_group": "C1", "atoms_Å": {"B#1": "0.000 0.000 0.000", "N#2": "1.129 -0.812 -0.571", "N#3": "-0.014 0.077 1.705", "N#4": "-1.480 -0.724 -0.528", "N#5": "-0.023 1.699 -0.533"}, "largest_force_left_eV/Å": 0.009}, "electrons_in_r²SCAN": {"net_spin_μB": 0, "least_gap_within_one_spin_at_the_k_point_eV": 4.41, "energies_of_other_net_spins_above_it_unrelaxed_eV": {"2 μB": 4.54}}, "top_of_the_host's_phonon_bands_in_r²SCAN": "898 cm⁻¹, from the force constants of a perfect cell of 160 sites. Those lack the long-range field of the longest longitudinal optical waves, which may lie higher, or in a gap. Without that field a gap among the optical bands can also close, and a mode in it then isn't listed.", "local_modes": [{"r²SCAN_wavenumber_cm⁻¹": 982, "degeneracy": 1, "lies": "9% above the host's phonon bands", "motion": "It mainly stretches N#2–B#1.", "shares_of_its_kinetic_energy": {"N#2": 0.42, "B#1": 0.4}, "moves_for_a_longest_of_1": {"B#1": "-0.74 0.53 0.41", "N#2": "0.63 -0.56 -0.35", "N#3": "0.09 -0.07 0.12", "N#4": "-0.04 -0.15 -0.11", "N#5": "0.08 0.11 -0.12"}, "changes_of_bonds_with_those_moves": {"B#1–N#2": 1.9, "B#1–N#3": -0.32, "B#1–N#4": -0.15, "B#1–N#5": -0.26}, "direction_of_B#1's_move": "66° from the c axis", "isotopes_in_r²SCAN": [{"change": "¹⁰B in place of ¹¹B at B#1", "wavenumber_cm⁻¹": 1002, "shift_cm⁻¹": 20.3}, {"change": "¹⁵N in place of ¹⁴N at N#2", "wavenumber_cm⁻¹": 969, "shift_cm⁻¹": -13.3}], "by_method_cm⁻¹": {"r²SCAN": 982, "HSE06": 985, "PBEsol": 964, "RPBE": 966}, "methods'_range_as_%_of_their_mean": 2.1}], "light_atoms_in_r²SCAN": [{"atom": "B#1", "neighbours_Å": {"N#2": 1.503, "N#3": 1.707, "N#4": 1.73, "N#5": 1.781}, "principal_axes": [{"axis": "-0.74 0.49 0.45", "force_constant_eV/Å²": 24.4, "own_wavenumber_cm⁻¹": 776, "quartiles_cm⁻¹": [580, 760, 980]}, {"axis": "0.31 -0.34 0.89", "force_constant_eV/Å²": 12.5, "own_wavenumber_cm⁻¹": 556, "quartiles_cm⁻¹": [440, 520, 640]}, {"axis": "0.59 0.80 0.10", "force_constant_eV/Å²": 9.95, "own_wavenumber_cm⁻¹": 496, "quartiles_cm⁻¹": [300, 430, 570]}]}], "bonds_by_method_Å": {"B#1–N#2": {"r²SCAN": 1.503, "HSE06": 1.511, "PBEsol": 1.516, "RPBE": 1.516}}, "host_crystal": {"primitive_cell_Å": ["3.1071 0.0000 0.0000", "-1.5536 2.6908 0.0000", "0.0000 0.0000 4.9789"], "supercell_matrices": {"72 sites": [[-3, -1, -1], [3, 1, -1], [0, -3, 1]]}}, "run_times": ["r²SCAN relaxation, force constants and local modes, in VASP, in the small cell (71 atoms): 1,637 s on 16 vCPUs (AMD EPYC).", "HSE06 relaxation and displacements, in VASP, in the small cell (71 atoms): 702 s on 16 vCPUs (AMD EPYC).", "PBEsol relaxation and displacements, in VASP, in the small cell (71 atoms): 125 s on 16 vCPUs (AMD EPYC).", "RPBE relaxation and displacements, in VASP, in the small cell (71 atoms): 133 s on 16 vCPUs (AMD EPYC).", "r²SCAN single point at another spin, in VASP, in the small cell (71 atoms): 160 s on 16 vCPUs (AMD EPYC)."]}